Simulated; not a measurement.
{"series": "Single impacts of H on bare MgO(100), along the normal, aimed at point 1 of an evenly scattered sequence", "what_changes": "the impact's energy", "about": "These values are gathered from the members' own records, and the series may have further members that aren't given here. A pair of members is compared in the methods that have both. The methods disagree on it if two put it in opposite orders, each by more than any stated margin, and it's otherwise too close to tell if one is within that margin. Signs are counted likewise. A percentage is null where the mean size is within the margin. Agreement between methods doesn't show that they're right.", "quantities": [{"quantity": "the greatest kinetic energy of any of the slab's atoms, in eV", "methods_and_checks": ["Each value is from one trajectory of a neutral atom into a slab at rest, by Born–Oppenheimer dynamics in VASP in the functional that is named. It hasn't been checked against measurements."], "members": [{"member": "5 eV", "note": "Its own record lists a doubt.", "r²SCAN": 0.65}, {"member": "25 eV", "note": "Its own record lists a doubt.", "r²SCAN": 1.8}]}, {"quantity": "the potential energy at the step with the greatest force on the projectile, in eV", "methods_and_checks": ["Single points in VASP on structures from one r²SCAN trajectory for each member, counted from the slab at rest and the projectile far away. All the methods share those structures, and what an impact leaves is partly chance, so their agreement doesn't make a jump between members a trend. No such energy has been checked against a measurement."], "members": [{"member": "5 eV", "note": "Its own record lists a doubt.", "r²SCAN": 3.2, "r²SCAN+rVV10": 3.12, "PBEsol": 3.0, "RPBE": 3.39}, {"member": "25 eV", "note": "Its own record lists a doubt.", "r²SCAN": 16.9, "r²SCAN+rVV10": 16.82, "PBEsol": 16.17, "RPBE": 16.83, "HSE06": 16.99}], "agreement": {"margin": 0.2, "all methods": {"on_each_member's_sign": {"agree": 2, "disagree": 0}, "on_each_pair's_order": {"agree": 1, "disagree": 0}}, "r²SCAN+rVV10 against r²SCAN": {"on_each_member's_sign": {"agree": 2, "disagree": 0}, "on_each_pair's_order": {"agree": 1, "disagree": 0}, "mean_difference": -0.08, "mean_absolute_difference_as_percent_of_the_mean_size": 0.8, "mean_absolute_difference_in_changes_between_members_as_percent_of_their_mean_size": 0.0}, "PBEsol against r²SCAN": {"on_each_member's_sign": {"agree": 2, "disagree": 0}, "on_each_pair's_order": {"agree": 1, "disagree": 0}, "mean_difference": -0.465, "mean_absolute_difference_as_percent_of_the_mean_size": 4.6, "mean_absolute_difference_in_changes_between_members_as_percent_of_their_mean_size": 3.9}, "RPBE against r²SCAN": {"on_each_member's_sign": {"agree": 2, "disagree": 0}, "on_each_pair's_order": {"agree": 1, "disagree": 0}, "mean_difference": 0.06, "mean_absolute_difference_as_percent_of_the_mean_size": 1.3, "mean_absolute_difference_in_changes_between_members_as_percent_of_their_mean_size": 1.9}}}]}